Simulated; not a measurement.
{"formula": "RbCuF4", "space_group": "P2_1/c", "property": "Bader charges", "method": {"name": "r²SCAN, with Bader's analysis of the density", "program": "our DFT code", "known_error": "In our tests on over 100 crystals, our DFT code's and VASP's mean charges of an element differed by 0.01 e in the median, and by about 0.3 e at most, in perchlorates, where our DFT code's match a calculation with all the electrons."}, "notes": ["A Bader charge is not an oxidation state: in a salt it's usually smaller, and in an alloy it also counts how the atoms share the space.", "Our own script averages the atoms' charges, and gives any maximum of the density on a bond between two like atoms of a non-metal or metalloid to those atoms.", "The remaining notes are on the crystal's structure and ground state.", "In our tests on oxides and fluorides of Cu or Ag that is beyond divalent, the gap in r²SCAN was typically 45 to 65% narrower than HSE06's, which may itself be too wide."], "caution": "The crystal's structure or ground state is in some doubt; see the notes after the results.", "structure": {"cell": {"a": 5.973, "b": 5.423, "c": 5.621, "beta": 90.63}, "sites": [["Rb", "2a", 0, 0, 0], ["Cu", "2d", 0.5, 0, 0.5], ["F", "4e", 0.2042, 0.0186, 0.4985], ["F", "4e", 0.4825, 0.7221, 0.3341]], "relaxed_in": "r²SCAN", "starting_structure": "a guess, made by putting other elements into another crystal's structure, and relaxing or resizing it with learned potentials"}, "values": {"mean_charges_e": {"Rb": 0.93, "Cu": 1.62, "F": -0.64}, "mean_basin_volumes_Å3": {"Rb": 26.3, "Cu": 7.6, "F": 14.3}}, "ground_state": {"method": "r²SCAN", "program": "our DFT code", "energy_above_hull_meV_per_atom": 41, "magnetic_order": "none"}, "notes_on_the_results": {"notes": ["The remaining notes are on the crystal's structure and ground state.", "The crystal's relaxation moved far from the starting structure.", "The crystal lies 41 meV per atom above another structure of this formula, one from our own calculations in space group P-62m."]}, "run_times": {"this_property": ["Our DFT code, r²SCAN single point with Bader charges (12 atoms, 200 k-points): 34 s on 4 vCPUs (Intel Xeon)."]}}